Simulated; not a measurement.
{"reaction": "Rh(MeCp)(chd) + SiH4 → Rh(SiH3)(chd) + MeCpH", "what": "Silylation in the gas: the SiH3 of SiH4 takes the place of MeCp on Rh, and that leaves with its H.", "abbreviations": {"MeCpH": "1-methylcyclopentadiene, C6H8", "MeCp": "methylcyclopentadienyl, C6H7", "chd": "1,3-cyclohexadiene, C6H8"}, "about": "One reaction of two uncharged molecules in the gas. The first is a precursor for atomic layer or chemical vapour deposition, a fragment of one or the product of its earlier exchanges, and the other a co-reactant, etchant, by-product or radical that it may meet. Such reactions run where doses overlap, and are only analogues of those on a surface. The reaction was listed by rule, so the same pair may react faster in another way, and its molecules may never have been made. Each is taken as a monomer, though some, such as BH3 and many of Al's, dimerise. Formulas show which atoms are joined, and no multiple bonds.", "method": {"program": "PySCF 2.15.1, in Gaussian basis sets with density fitting. Elements beyond Kr have scalar-relativistic core potentials, and lighter ones no relativity.", "search": "The learned potential OrbMol-v2 searched each molecule's shapes, conformers and spins. It sought the path from random guesses with the bonds half made, and by drawing the free molecules together, and followed each saddle down on both sides. Isomers of one complex are taken to interconvert freely.", "structures": "The lowest few forms of each molecule and the lowest path's saddles were relaxed in ωB97X-D3(BJ), in def2-TZVP with def2-SVP on C and H. So were that path's intermediates, and the reactants' complex and the deepest one where the potential binds them by over 34 kJ/mol, in one whole spin. That functional also gave the harmonic vibrations (by finite differences), the dipoles, the Mayer bond orders and the Hirshfeld charges, whose free atoms are spherical, spin-restricted Hartree–Fock ones.", "energies": "Single points on those structures in def2-TZVPD, with no counterpoise correction. ωB97M-V is the main method, and each molecule has the spin that is lowest in it. Open shells are unrestricted, and so is a singlet saddle, pair's complex or molecule with a partly filled d shell, where ωB97X-D3(BJ) finds that lower. Those states were tested for stability only in that functional, from which the others start. The d⁰ molecules of Cr, Ru and Os were tested too, unless a doubt says otherwise, but are taken as open shells only where all four functionals prefer that by 8 kJ/mol or more, since exact exchange favours it. Other singlet molecules are restricted and untested. r²SCAN has no exact exchange, and usually puts barriers too low. Spin–orbit coupling is left out, but for the levels of free O, OH and halogen atoms, which are from separate first-order PBE0 runs in our DFT code.", "thermal_terms": "Ideal gases at 1 bar, of rigid rotors with unscaled harmonic vibrations, each in one conformer. The entropy of modes under about 100 cm⁻¹ is damped by Grimme's formula. All the methods share these terms.", "rates": "Transition-state theory from the free reactants over each saddle, with Eckart's tunnelling. That is in series with their meeting, as hard spheres 5 Å across, and with the products' parting, by detailed balance with such a meeting (or for a single product, with its falling apart at kT/h). They're forward rates, in the limit of high pressure, with any complex in a steady state. An error of 10 kJ/mol changes one eightfold at 300 °C. The shared entropies' error can be tenfold too, and isn't in the spread."}, "known_errors": ["Against measurements on small molecules, ωB97M-V missed three of our five marks. Its reaction enthalpies are off by 7 kJ/mol on average (8%) in 27 cases with no transition metal, which passed, and by 20 (24%) in 14 with one, which missed. Its 16 rates of abstraction are off threefold on average, which passed. Its 12 other rates are off twentyfold, and their changes between like cases by 106%, which missed. The worst are its only two of transition metals: Ti(NMe2)4 with NH3 is ten million times too slow, for no known reason, and Fe(CO)4 with H2, which changes spin, 20,000 times too fast. Its 20 activation energies are off by 7 kJ/mol (42%), which missed. In that order CCSD(T), which lacks that Ti case, is off by 6%, 16%, elevenfold, eightfold and 21%. Four more cases have no calculated rate. Nearly all the rates are of silanes and germanes, and none is of Mo, W, Ru, Rh or Ir, nor of an exchange between centres, a silylation, an addition to an oxo or a transfer of O.", "In 47 random cases with a rate, most of them small, a separate search from other random starts gave one over ten times higher in 1 (2%), by 300,000 times, and over ten times lower in 2.", "DFT refines only the potential's lowest saddle for a stage, unless that fails. "], "molecules": {"Rh(MeCp)(chd)": {"spin": "singlet", "reacting_bonds": ["Rh–C 2.20 Å, order 0.40; summed over that group's 5 donor atoms, 1.85"], "charges_e": ["Rh +0.33"], "dipole_D": 0.48, "symmetry_number": 1}, "SiH4": {"spin": "singlet", "reacting_bonds": ["H–Si 1.48 Å, order 0.96"], "dipole_D": 0.0, "symmetry_number": 12}, "Rh(SiH3)(chd)": {"spin": "singlet", "reacting_bonds": ["Rh–Si 2.30 Å, order 0.99"], "charges_e": ["Rh +0.22"], "dipole_D": 4.32, "symmetry_number": 1}, "MeCpH": {"spin": "singlet", "reacting_bonds": ["H–C 1.11 Å, order 0.92"], "dipole_D": 0.74, "symmetry_number": 1}}, "reaction_enthalpy_at_298_K_kJ_mol": {"ωB97M-V": 194.3, "PW6B95-D3(BJ)": 193.8, "PBE0-D3(BJ)": 190.0, "r²SCAN-D4": 195.9, "range": "5.9 kJ/mol, 3% of their mean size", "signs": "agree"}, "of_which_zero_point_kJ_mol": 3.0, "reaction_entropy_at_298_K_J_mol_K": 66.1, "ωB97M-V_reaction_free_energy_at_1_bar_kJ_mol": {"100 °C": 169.7, "200 °C": 163.0, "300 °C": 156.5, "400 °C": 149.9}, "paths": [{"whole_spin": "singlet", "tries": 216, "path": "The lowest that one search found. A lower one may exist.", "another_search": "Those tries were in two searches, of which the other gave a path that DFT didn't confirm whole.", "stages": [{"saddle_between": "the reactants' complex and the products' complex, by descents on the potential, whose saddle is like this one", "imaginary_mode_cm-1": "871i", "enthalpy_over_the_free_reactants_at_298_K_kJ_mol": {"ωB97M-V": 129.6, "PW6B95-D3(BJ)": 123.8, "PBE0-D3(BJ)": 106.5, "r²SCAN-D4": 97.7, "range": "31.9 kJ/mol, 28% of their mean size", "signs": "agree"}, "of_which_zero_point_kJ_mol": -0.9, "entropy_at_298_K_J_mol_K": -139.5, "parting": ["Rh–C 2.14 Å, order 0.52; summed over that group's 5 donor atoms, 1.03", "H–Si 2.23 Å, order 0.16"], "forming": ["Rh–Si 2.32 Å, order 0.83", "H–C 1.61 Å, order 0.34"], "other_bonds_between_the_two": ["Rh–H 1.64 Å, order 0.48"], "charge_on_the_first_reactants_atoms_e": 0.14, "structure_Å": "Rh 0.00 0.00 0.00; C 0.78 1.19 4.26; H 0.86 0.44 5.07; H 1.33 2.09 4.58; H -0.28 1.46 4.16; C 1.34 0.67 2.97; C 2.15 1.34 2.07; H 2.55 2.35 2.22; C 2.35 0.55 0.89; H 3.05 0.78 0.09; C 1.70 -0.70 1.09; H 1.98 -1.65 0.63; C 0.91 -0.55 2.32; H 0.41 -1.38 2.82; C -0.17 -0.64 -2.13; H 0.59 -0.26 -2.83; C -1.22 0.25 -1.67; H -1.36 1.23 -2.12; C -1.99 -0.26 -0.59; H -2.73 0.42 -0.16; C -2.34 -1.74 -0.52; H -3.14 -1.94 -1.24; H -2.75 -1.97 0.48; C -1.11 -2.62 -0.81; H -0.72 -3.07 0.11; H -1.39 -3.47 -1.46; C 0.01 -1.85 -1.48; H 0.93 -2.41 -1.69; Si -0.40 2.23 0.51; H -0.35 2.69 1.92; H 0.52 3.12 -0.27; H -1.78 2.59 0.05; H -0.27 0.28 1.59"}], "lowest_complexes_found": [{"what": "an intermediate that of the reacting bonds has only the old Rh–C and the new Rh–Si, off the path that was found", "enthalpy_over_the_free_reactants_at_298_K_kJ_mol": {"ωB97M-V": -18.4, "PW6B95-D3(BJ)": -9.1, "PBE0-D3(BJ)": -21.0, "r²SCAN-D4": -24.3, "range": "15.2 kJ/mol, 84% of their mean size", "signs": "agree"}, "entropy_at_298_K_J_mol_K": -152.4, "parting": ["Rh–C 2.22 Å, order 0.37; summed over that group's 5 donor atoms, 1.80", "H–Si 2.09 Å, order 0.22"], "forming": ["Rh–Si 2.29 Å, order 0.83", "H–C 2.83 Å, order 0.06"], "other_bonds_between_the_two": ["Rh–H 1.56 Å, order 0.69"], "charge_on_the_first_reactants_atoms_e": 0.2}, {"what": "the products' complex", "enthalpy_over_the_free_reactants_at_298_K_kJ_mol": {"ωB97M-V": 19.0, "PW6B95-D3(BJ)": 20.9, "PBE0-D3(BJ)": 6.2, "r²SCAN-D4": 9.6, "range": "14.7 kJ/mol, 106% of their mean size", "signs": "agree"}, "entropy_at_298_K_J_mol_K": -168.3, "parting": ["Rh–C 2.14 Å, order 0.48; summed over that group's 5 donor atoms, 2.06", "H–Si 2.54 Å, order 0.00"], "forming": ["Rh–Si 2.37 Å, order 0.77", "H–C 1.10 Å, order 0.94"], "charge_on_the_first_reactants_atoms_e": 0.16}]}], "rates": {"caution": "Some of these results are doubtful; see the notes after them.", "°C": [100, 200, 300, 400], "log10_rate_constant_cm3_per_molecule_and_s": {"ωB97M-V": [-33.3, -28.0, -25.3, -23.4], "PW6B95-D3(BJ)": [-33.2, -27.6, -24.8, -22.9], "PBE0-D3(BJ)": [-32.7, -27.0, -23.5, -21.6], "r²SCAN-D4": [-33.5, -27.7, -23.9, -21.4], "range": [0.8, 1.0, 1.8, 2.0]}, "ωB97M-V_log10_chance_per_collision": [-23.9, -18.7, -16.0, -14.1], "ωB97M-V_limited_at_300_°C_by": "a saddle", "ωB97M-V_tunnelling_factor_at_the_highest_saddle": [1.0, 1.0, 1.0, 1.0], "notes_on_the_results": {"caution": ["The other search's path has no rate, and may lie lower, so the real rate may be far higher than the one given."]}}, "doubts": ["Some of these results are doubtful; see the notes after them."], "notes_on_the_results": {"doubts": ["On the potential the singlet saddle's descent towards the reactants stops in a strained form, about 92 kJ/mol over them. The way between the two wasn't sought, so the barrier may be higher.", "Only one of the two searches found the lowest saddle on the potential, which isn't the one here, and it found no other near it. So this pair's saddles are easily missed, and a far lower one may exist.", "The other search's path has no rate, and may lie lower, so the real rate may be far higher than the one given."]}, "run_times": ["search over shapes, conformers and spins, with the learned potential OrbMol-v2 (28 atoms): 198 s on 16 vCPUs (AMD EPYC).", "ωB97X-D3(BJ) relaxations and vibrations, and single points in four functionals, in PySCF (28 atoms): 5,480 s on 8 vCPUs (AMD EPYC).", "search over shapes, conformers and spins, with the learned potential OrbMol-v2, 3 runs (5 to 19 atoms): 13 to 48 s each on 4 vCPUs (AMD EPYC, Intel Xeon).", "ωB97X-D3(BJ) relaxations and vibrations, and single points in four functionals, in PySCF, 2 runs (5 to 14 atoms): 24 to 354 s each on 4 vCPUs (AMD EPYC).", "ωB97X-D3(BJ) relaxations and vibrations, and single points in four functionals, in PySCF (19 atoms): 1,852 s on 16 vCPUs (AMD EPYC).", "search for a reaction's path, with the learned potential OrbMol-v2, 2 runs (33 atoms): 3,026 to 3,036 s each on 16 vCPUs (AMD EPYC).", "ωB97X-D3(BJ) saddle search and vibrations, and single points in four functionals, in PySCF, 3 runs (33 atoms): 3,339 to 6,854 s each on 16 vCPUs (AMD EPYC).", "ωB97X-D3(BJ) relaxation of a complex, its vibrations, and single points in four functionals, in PySCF, 2 runs (33 atoms): 4,116 to 6,126 s each on 16 vCPUs (AMD EPYC)."]}